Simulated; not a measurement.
{"series": "Thermal ALD on Mo(321) with CH3OH", "what_changes": "the metal's precursor", "about": "These values are gathered from the members' own records, and the series may have further members that aren't given here. A pair of members is compared in the methods that have both. The methods disagree on it if two put it in opposite orders, each by more than any stated margin, and it's otherwise too close to tell if one is within that margin. Signs are counted likewise. A percentage is null where the mean size is within the margin. Agreement between methods doesn't show that they're right.", "quantities": [{"quantity": "the lowest temperature at which the precursor by itself goes on depositing its metal, or a carbide, nitride, oxide or phosphide of it, in K", "methods_and_checks": ["Our own mean-field simulations of thermal ALD on one face of the film, every 25 °C from 50 to 650 °C, with rate constants from plane-wave DFT: rev-vdW-DF2's structures and vibrations, and each functional's single points. Doses are 10 Pa of the precursor for 2 s and 100 Pa of each co-reactant for 10 s. optB88-vdW is close kin to rev-vdW-DF2, and RPBE has no dispersion, which can give a molecule a false barrier to landing. The model has only the film's own surface and buries free carbon only where a quantity says so, so it can miss the decomposition that ends a real window. It assumes that by-products never return, so that an uphill cycle can run, that a dose of Si or B limits itself, and that just one layer of a compound film can react in a cycle, and mixes freely. It also assumes that H and a co-reactant's own species don't crowd the precursor's, though in DFT's layers they do. Many windows rest on that, so a note gives rev-vdW-DF2's value with shared crowding where it differs. Each cycle has its own list of steps, whose choice can change a carbon-bearing precursor's growth hundreds of times, and decide whether there is any. A full layer can jam, since a step's products need their whole size in it, which can give a false lack of growth. Growth can be very sensitive to those sizes: making one residue 7% smaller cut one cycle's a hundredfold, and giving fragments that differ only in H their own sizes, in place of one, moved some onsets by over 200 K, in several functionals alike. Growth counts as the film's where it's near its composition, the precursor doesn't go on depositing with its residues, and no one foreign solid stays favoured, with over one atom a nm² of its foreign elements on the face, through all the doses (in unlimited growth, the precursor's) of the last cycle, or of most of the last ones where they swing. One usually is after some dose, so a real film may be impure. Growth doesn't count as self-limited where a longer dose of the precursor, or of a co-reactant with Al or Zn, was found to raise the deposit steeply, to several layers. All four functionals put every checked deposition from a halide, a carbonyl or RuO4 too far uphill, by about half of its enthalpy's mean size, so a lack of growth, or etching, may be false even where they agree. This model missed our pass mark against published processes (70% of each outcome right, and temperatures within 50 K, better than guessing their median and 75% in order). So did an earlier version, whose cases guided its changes. It ran at its own doses, on flat faces, and is fitted to no case, but wasn't built blind to any. Growth counted, self-limited or not, at any temperature that the paper tried, unless one foreign solid stayed favoured. The figures are rev-vdW-DF2's. Its new cases are too few for a pass. Of 6 processes that grew the metal, it grew it in 3, but all of those are just old cases with one more dose. In 6 that grew an oxide or a nitride, it grew no metal, but nothing else either. For 7 precursors, its temperatures of decomposition were a mean 219 K from the published ones (42% of the absolute temperature; +162 K with its sign), or 120 K (23%; +40 K) if their carbon can become graphite, against 85 K for guessing their median. Many of the published ones are only upper bounds, and one is disputed. On the old cases, which are no test of the changes, it grew the metal in 19 of the 24 that did (RPBE in 4, and rev-vdW-DF2 in 2 if every adsorbate crowds every other), and wrongly in 3 of the 11 that didn't. It was off by 78 K (16%; +58 K) in 18 lowest reported temperatures of growth, against 47 K for guessing, and by 267 K (50%; +255 K) in 8 of decomposition, or 126 K (24%; +37 K) with graphite, against 86 K. Temperatures outside 50 to 650 °C count as those ends, and without graphite 9 of the 15 precursors didn't decompose below 650 °C. Most of the processes that grew the metal burn the ligands of Ru, Rh or Ir, and none confirms the model's growth from a chloride, or of a silicide or an aluminide. The model also missed our pass mark on published processes for Co, Cu, Ni, Pt, W and four nitrides, with no silicide or aluminide among them. They were listed beforehand, but the model was then changed after runs on closely related cycles, and a few weren't calculated. In rev-vdW-DF2 it grew the metal in 13 of 15 that did (7 if every adsorbate crowds every other, and 4 in RPBE), though two of those were only a Cu precursor's own decomposition. The count stayed at 13 until more of nitrogen's steps were added, which made it 14, but that came after these results had been seen, so the gain is no test. It grew the metal in just 2 of 12 more that had been set aside as poorer tests. It grew a conducting nitride in 2 of 10 that did, and only from 450 °C. Of 28 that gave an oxide, another nitride or nothing, it wrongly grew the conductor in 11 (4 with that crowding), and nothing in 14. With O₂ or O₃ as the only co-reactant, all 12 processes of Co, Cu, Ni and W really gave oxides, but it gave the metal in 7. It was off by a mean 122 K (23% of the absolute temperature; +89 K with its sign) in 11 lowest reported temperatures of growth, most of all on the nitrides, against 79 K for guessing their median. In 11 temperatures of decomposition, many only bounds and none on Cu or Ni, it was off by 264 K (51%; +264 K), or 135 K (26%; +84 K) with graphite, against 66 K. Those figures count as 650 °C the 2 that didn't grow below that, and the 7 that didn't decompose (1 with graphite)."], "members": [{"member": "Mo((CH3)3CN)2(N(CH3)2)2", "note": "No temperature can be given in rev-vdW-DF2, r²SCAN+rVV10, optB88-vdW and RPBE. In the model all sites are alike, and each fragment and top has the best place that was found, so on this face every site can act as the step's edge, and the terraces have no paths of their own. The precursor's carbon has no sink in the model's main runs, so any that stays shuts the face, and limits the growth by assumption. A lack of deposition by the precursor alone, or a window's upper end, is therefore no sign that it's stable. In the other limit, if its carbon can also become graphite with no barrier, which may be too easy, the precursor alone first goes on depositing at 325 °C in rev-vdW-DF2. Only bare C atoms and chains become graphite, so any other fragments can jam the face, and delay that by over 100 K. Near or below the simulated amounts of C*, DFT's layers rebuild the face or react, so their saturation is unsure, and a real face may go on reacting."}, {"member": "Mo(C6H6)2", "note": "No temperature can be given in rev-vdW-DF2 and r²SCAN+rVV10. In the model all sites are alike, and each fragment and top has the best place that was found, so on this face every site can act as the step's edge, and the terraces have no paths of their own. As the precursor lands, a ligand already lets go of much of its hold on the metal, so its binding includes that, and its first barriers aren't those of the whole molecule. Whether a search finds such a form is partly chance, and can make similar precursors' binding differ by over 2 eV. The precursor's carbon has no sink in the model's main runs, so any that stays shuts the face, and limits the growth by assumption. A lack of deposition by the precursor alone, or a window's upper end, is therefore no sign that it's stable. In the other limit, if its carbon can also become graphite with no barrier, which may be too easy, the precursor alone first goes on depositing at 150 °C in rev-vdW-DF2. Only bare C atoms and chains become graphite, so any other fragments can jam the face, and delay that by over 100 K. Near or below the simulated amounts of C*, DFT's layers rebuild the face or react, so their saturation is unsure, and a real face may go on reacting."}, {"member": "Mo(CH2CHCH2)Cp(CO)2", "note": "No temperature can be given in rev-vdW-DF2, r²SCAN+rVV10, optB88-vdW and RPBE. In the model all sites are alike, and each fragment and top has the best place that was found, so on this face every site can act as the step's edge, and the terraces have no paths of their own. As the precursor lands, a ligand already lets go of much of its hold on the metal, so its binding includes that, and its first barriers aren't those of the whole molecule. Whether a search finds such a form is partly chance, and can make similar precursors' binding differ by over 2 eV. The precursor's carbon has no sink in the model's main runs, so any that stays shuts the face, and limits the growth by assumption. A lack of deposition by the precursor alone, or a window's upper end, is therefore no sign that it's stable. In the other limit, if its carbon can also become graphite with no barrier, which may be too easy, the precursor alone first goes on depositing at 150 °C in rev-vdW-DF2. Only bare C atoms and chains become graphite, so any other fragments can jam the face, and delay that by over 100 K. Near or below the simulated amounts of C*, DFT's layers rebuild the face or react, so their saturation is unsure, and a real face may go on reacting."}, {"member": "Mo(CO)6", "note": "Perhaps lower in RPBE. In the model all sites are alike, and each fragment and top has the best place that was found, so on this face every site can act as the step's edge, and the terraces have no paths of their own. The precursor's carbon has no sink in the model's main runs, so any that stays shuts the face, and limits the growth by assumption. A lack of deposition by the precursor alone, or a window's upper end, is therefore no sign that it's stable. In the other limit, if its carbon can also become graphite with no barrier, which may be too easy, the precursor alone first goes on depositing at 100 °C in rev-vdW-DF2. Only bare C atoms and chains become graphite, so any other fragments can jam the face, and delay that by over 100 K. Near or below the simulated amounts of C*, DFT's layers rebuild the face or react, so their saturation is unsure, and a real face may go on reacting.", "RPBE": 323.0}, {"member": "Mo(N(CH3)2)4", "note": "No temperature can be given in rev-vdW-DF2, r²SCAN+rVV10, optB88-vdW and RPBE. With shared crowding, 323 K. In the model all sites are alike, and each fragment and top has the best place that was found, so on this face every site can act as the step's edge, and the terraces have no paths of their own. The precursor's carbon has no sink in the model's main runs, so any that stays shuts the face, and limits the growth by assumption. A lack of deposition by the precursor alone, or a window's upper end, is therefore no sign that it's stable. In the other limit, if its carbon can also become graphite with no barrier, which may be too easy, the precursor alone first goes on depositing at 300 °C in rev-vdW-DF2. Only bare C atoms and chains become graphite, so any other fragments can jam the face, and delay that by over 100 K. Near or below the simulated amounts of C*, DFT's layers rebuild the face or react, so their saturation is unsure, and a real face may go on reacting."}, {"member": "Mo(PhEt)2", "note": "No temperature can be given in rev-vdW-DF2 and r²SCAN+rVV10. Perhaps lower in RPBE. In the model all sites are alike, and each fragment and top has the best place that was found, so on this face every site can act as the step's edge, and the terraces have no paths of their own. As the precursor lands, a ligand already lets go of much of its hold on the metal, so its binding includes that, and its first barriers aren't those of the whole molecule. Whether a search finds such a form is partly chance, and can make similar precursors' binding differ by over 2 eV. The precursor's carbon has no sink in the model's main runs, so any that stays shuts the face, and limits the growth by assumption. A lack of deposition by the precursor alone, or a window's upper end, is therefore no sign that it's stable. Only bare C atoms and chains become graphite, so any other fragments can jam the face, and delay that by over 100 K. Near or below the simulated amounts of C*, DFT's layers rebuild the face or react, so their saturation is unsure, and a real face may go on reacting.", "RPBE": 323.0}, {"member": "MoCl4", "note": "None up to 923 K in rev-vdW-DF2, r²SCAN+rVV10, optB88-vdW and RPBE. In the model all sites are alike, and each fragment and top has the best place that was found, so on this face every site can act as the step's edge, and the terraces have no paths of their own."}, {"member": "MoCl5", "note": "None up to 923 K in rev-vdW-DF2, r²SCAN+rVV10, optB88-vdW and RPBE. In the model all sites are alike, and each fragment and top has the best place that was found, so on this face every site can act as the step's edge, and the terraces have no paths of their own."}, {"member": "MoCp(CO)2(NO)", "note": "No temperature can be given in rev-vdW-DF2, r²SCAN+rVV10, optB88-vdW and RPBE. In the model all sites are alike, and each fragment and top has the best place that was found, so on this face every site can act as the step's edge, and the terraces have no paths of their own. The precursor's carbon has no sink in the model's main runs, so any that stays shuts the face, and limits the growth by assumption. A lack of deposition by the precursor alone, or a window's upper end, is therefore no sign that it's stable. In the other limit, if its carbon can also become graphite with no barrier, which may be too easy, the precursor alone first goes on depositing at 525 °C in rev-vdW-DF2. Only bare C atoms and chains become graphite, so any other fragments can jam the face, and delay that by over 100 K. Near or below the simulated amounts of C*, DFT's layers rebuild the face or react, so their saturation is unsure, and a real face may go on reacting."}, {"member": "MoF6", "note": "None up to 923 K in rev-vdW-DF2, r²SCAN+rVV10, optB88-vdW and RPBE. In the model all sites are alike, and each fragment and top has the best place that was found, so on this face every site can act as the step's edge, and the terraces have no paths of their own."}, {"member": "MoH2Cp2", "note": "No temperature can be given in rev-vdW-DF2, r²SCAN+rVV10, optB88-vdW and RPBE. In the model all sites are alike, and each fragment and top has the best place that was found, so on this face every site can act as the step's edge, and the terraces have no paths of their own. As the precursor lands, a ligand already lets go of much of its hold on the metal, so its binding includes that, and its first barriers aren't those of the whole molecule. Whether a search finds such a form is partly chance, and can make similar precursors' binding differ by over 2 eV. The precursor's carbon has no sink in the model's main runs, so any that stays shuts the face, and limits the growth by assumption. A lack of deposition by the precursor alone, or a window's upper end, is therefore no sign that it's stable. In the other limit, if its carbon can also become graphite with no barrier, which may be too easy, the precursor alone first goes on depositing at 150 °C in rev-vdW-DF2. Only bare C atoms and chains become graphite, so any other fragments can jam the face, and delay that by over 100 K."}, {"member": "MoO2(acac)2", "note": "No temperature can be given in rev-vdW-DF2, r²SCAN+rVV10, optB88-vdW and RPBE. In the model all sites are alike, and each fragment and top has the best place that was found, so on this face every site can act as the step's edge, and the terraces have no paths of their own. As the precursor lands, a ligand already lets go of much of its hold on the metal, so its binding includes that, and its first barriers aren't those of the whole molecule. Whether a search finds such a form is partly chance, and can make similar precursors' binding differ by over 2 eV. The precursor's carbon has no sink in the model's main runs, so any that stays shuts the face, and limits the growth by assumption. A lack of deposition by the precursor alone, or a window's upper end, is therefore no sign that it's stable. In the other limit, if its carbon can also become graphite with no barrier, which may be too easy, the precursor alone first goes on depositing at 500 °C in rev-vdW-DF2. Only bare C atoms and chains become graphite, so any other fragments can jam the face, and delay that by over 100 K. Near or below the simulated amounts of C*, DFT's layers rebuild the face or react, so their saturation is unsure, and a real face may go on reacting."}, {"member": "MoO2Br2", "note": "None up to 923 K in rev-vdW-DF2, r²SCAN+rVV10, optB88-vdW and RPBE. In the model all sites are alike, and each fragment and top has the best place that was found, so on this face every site can act as the step's edge, and the terraces have no paths of their own. Near or below the simulated amounts of O*, DFT's layers rebuild the face or react, so their saturation is unsure, and a real face may go on reacting."}, {"member": "MoO2Cl2", "note": "None up to 923 K in rev-vdW-DF2, r²SCAN+rVV10, optB88-vdW and RPBE. In the model all sites are alike, and each fragment and top has the best place that was found, so on this face every site can act as the step's edge, and the terraces have no paths of their own. Near or below the simulated amounts of O*, DFT's layers rebuild the face or react, so their saturation is unsure, and a real face may go on reacting."}, {"member": "MoO2I2", "note": "None up to 923 K in r²SCAN+rVV10 and RPBE. In RPBE it may lie at a temperature above 673 K whose equations couldn't be integrated. In the model all sites are alike, and each fragment and top has the best place that was found, so on this face every site can act as the step's edge, and the terraces have no paths of their own. MoO3 leaves as fast as its vapour pressure in the model allows at 650 °C in rev-vdW-DF2. That rate is an upper bound, and the pressure can be several powers of ten off, so any etching, onset or end of growth there is unsure. In rev-vdW-DF2 MoO2I2's dose is over 10,000 times its vapour pressure at 50 to 75 °C, so it would probably just condense there. The model doesn't let it, so any growth there may be false. Near or below the simulated amounts of O*, DFT's layers rebuild the face or react, so their saturation is unsure, and a real face may go on reacting."}, {"member": "MoOCl4", "note": "None up to 923 K in rev-vdW-DF2, r²SCAN+rVV10, optB88-vdW and RPBE. In the model all sites are alike, and each fragment and top has the best place that was found, so on this face every site can act as the step's edge, and the terraces have no paths of their own. Near or below the simulated amounts of O*, DFT's layers rebuild the face or react, so their saturation is unsure, and a real face may go on reacting."}]}, {"quantity": "the lowest temperature at which one dose of the precursor by itself leaves a C atom a nm² in broken ligands, in K", "methods_and_checks": ["Our own mean-field simulations of thermal ALD on one face of the film, every 25 °C from 50 to 650 °C, with rate constants from plane-wave DFT: rev-vdW-DF2's structures and vibrations, and each functional's single points. Doses are 10 Pa of the precursor for 2 s and 100 Pa of each co-reactant for 10 s. optB88-vdW is close kin to rev-vdW-DF2, and RPBE has no dispersion, which can give a molecule a false barrier to landing. The model has only the film's own surface and buries free carbon only where a quantity says so, so it can miss the decomposition that ends a real window. It assumes that by-products never return, so that an uphill cycle can run, that a dose of Si or B limits itself, and that just one layer of a compound film can react in a cycle, and mixes freely. It also assumes that H and a co-reactant's own species don't crowd the precursor's, though in DFT's layers they do. Many windows rest on that, so a note gives rev-vdW-DF2's value with shared crowding where it differs. Each cycle has its own list of steps, whose choice can change a carbon-bearing precursor's growth hundreds of times, and decide whether there is any. A full layer can jam, since a step's products need their whole size in it, which can give a false lack of growth. Growth can be very sensitive to those sizes: making one residue 7% smaller cut one cycle's a hundredfold, and giving fragments that differ only in H their own sizes, in place of one, moved some onsets by over 200 K, in several functionals alike. Growth counts as the film's where it's near its composition, the precursor doesn't go on depositing with its residues, and no one foreign solid stays favoured, with over one atom a nm² of its foreign elements on the face, through all the doses (in unlimited growth, the precursor's) of the last cycle, or of most of the last ones where they swing. One usually is after some dose, so a real film may be impure. Growth doesn't count as self-limited where a longer dose of the precursor, or of a co-reactant with Al or Zn, was found to raise the deposit steeply, to several layers. All four functionals put every checked deposition from a halide, a carbonyl or RuO4 too far uphill, by about half of its enthalpy's mean size, so a lack of growth, or etching, may be false even where they agree. This model missed our pass mark against published processes (70% of each outcome right, and temperatures within 50 K, better than guessing their median and 75% in order). So did an earlier version, whose cases guided its changes. It ran at its own doses, on flat faces, and is fitted to no case, but wasn't built blind to any. Growth counted, self-limited or not, at any temperature that the paper tried, unless one foreign solid stayed favoured. The figures are rev-vdW-DF2's. Its new cases are too few for a pass. Of 6 processes that grew the metal, it grew it in 3, but all of those are just old cases with one more dose. In 6 that grew an oxide or a nitride, it grew no metal, but nothing else either. For 7 precursors, its temperatures of decomposition were a mean 219 K from the published ones (42% of the absolute temperature; +162 K with its sign), or 120 K (23%; +40 K) if their carbon can become graphite, against 85 K for guessing their median. Many of the published ones are only upper bounds, and one is disputed. On the old cases, which are no test of the changes, it grew the metal in 19 of the 24 that did (RPBE in 4, and rev-vdW-DF2 in 2 if every adsorbate crowds every other), and wrongly in 3 of the 11 that didn't. It was off by 78 K (16%; +58 K) in 18 lowest reported temperatures of growth, against 47 K for guessing, and by 267 K (50%; +255 K) in 8 of decomposition, or 126 K (24%; +37 K) with graphite, against 86 K. Temperatures outside 50 to 650 °C count as those ends, and without graphite 9 of the 15 precursors didn't decompose below 650 °C. Most of the processes that grew the metal burn the ligands of Ru, Rh or Ir, and none confirms the model's growth from a chloride, or of a silicide or an aluminide. The model also missed our pass mark on published processes for Co, Cu, Ni, Pt, W and four nitrides, with no silicide or aluminide among them. They were listed beforehand, but the model was then changed after runs on closely related cycles, and a few weren't calculated. In rev-vdW-DF2 it grew the metal in 13 of 15 that did (7 if every adsorbate crowds every other, and 4 in RPBE), though two of those were only a Cu precursor's own decomposition. The count stayed at 13 until more of nitrogen's steps were added, which made it 14, but that came after these results had been seen, so the gain is no test. It grew the metal in just 2 of 12 more that had been set aside as poorer tests. It grew a conducting nitride in 2 of 10 that did, and only from 450 °C. Of 28 that gave an oxide, another nitride or nothing, it wrongly grew the conductor in 11 (4 with that crowding), and nothing in 14. With O₂ or O₃ as the only co-reactant, all 12 processes of Co, Cu, Ni and W really gave oxides, but it gave the metal in 7. It was off by a mean 122 K (23% of the absolute temperature; +89 K with its sign) in 11 lowest reported temperatures of growth, most of all on the nitrides, against 79 K for guessing their median. In 11 temperatures of decomposition, many only bounds and none on Cu or Ni, it was off by 264 K (51%; +264 K), or 135 K (26%; +84 K) with graphite, against 66 K. Those figures count as 650 °C the 2 that didn't grow below that, and the 7 that didn't decompose (1 with graphite)."], "members": [{"member": "Mo((CH3)3CN)2(N(CH3)2)2", "note": "Perhaps lower in rev-vdW-DF2, r²SCAN+rVV10, optB88-vdW and RPBE. In the model all sites are alike, and each fragment and top has the best place that was found, so on this face every site can act as the step's edge, and the terraces have no paths of their own. The precursor's carbon has no sink in the model's main runs, so any that stays shuts the face, and limits the growth by assumption. A lack of deposition by the precursor alone, or a window's upper end, is therefore no sign that it's stable. In the other limit, if its carbon can also become graphite with no barrier, which may be too easy, the precursor alone first goes on depositing at 325 °C in rev-vdW-DF2. Only bare C atoms and chains become graphite, so any other fragments can jam the face, and delay that by over 100 K. Near or below the simulated amounts of C*, DFT's layers rebuild the face or react, so their saturation is unsure, and a real face may go on reacting.", "rev-vdW-DF2": 323.0, "r²SCAN+rVV10": 323.0, "optB88-vdW": 323.0, "RPBE": 323.0}, {"member": "Mo(C6H6)2", "note": "Perhaps lower in rev-vdW-DF2, r²SCAN+rVV10, optB88-vdW and RPBE. In the model all sites are alike, and each fragment and top has the best place that was found, so on this face every site can act as the step's edge, and the terraces have no paths of their own. As the precursor lands, a ligand already lets go of much of its hold on the metal, so its binding includes that, and its first barriers aren't those of the whole molecule. Whether a search finds such a form is partly chance, and can make similar precursors' binding differ by over 2 eV. The precursor's carbon has no sink in the model's main runs, so any that stays shuts the face, and limits the growth by assumption. A lack of deposition by the precursor alone, or a window's upper end, is therefore no sign that it's stable. In the other limit, if its carbon can also become graphite with no barrier, which may be too easy, the precursor alone first goes on depositing at 150 °C in rev-vdW-DF2. Only bare C atoms and chains become graphite, so any other fragments can jam the face, and delay that by over 100 K. Near or below the simulated amounts of C*, DFT's layers rebuild the face or react, so their saturation is unsure, and a real face may go on reacting.", "rev-vdW-DF2": 323.0, "r²SCAN+rVV10": 323.0, "optB88-vdW": 323.0, "RPBE": 323.0}, {"member": "Mo(CH2CHCH2)Cp(CO)2", "note": "Perhaps lower in rev-vdW-DF2, r²SCAN+rVV10, optB88-vdW and RPBE. In the model all sites are alike, and each fragment and top has the best place that was found, so on this face every site can act as the step's edge, and the terraces have no paths of their own. As the precursor lands, a ligand already lets go of much of its hold on the metal, so its binding includes that, and its first barriers aren't those of the whole molecule. Whether a search finds such a form is partly chance, and can make similar precursors' binding differ by over 2 eV. The precursor's carbon has no sink in the model's main runs, so any that stays shuts the face, and limits the growth by assumption. A lack of deposition by the precursor alone, or a window's upper end, is therefore no sign that it's stable. In the other limit, if its carbon can also become graphite with no barrier, which may be too easy, the precursor alone first goes on depositing at 150 °C in rev-vdW-DF2. Only bare C atoms and chains become graphite, so any other fragments can jam the face, and delay that by over 100 K. Near or below the simulated amounts of C*, DFT's layers rebuild the face or react, so their saturation is unsure, and a real face may go on reacting.", "rev-vdW-DF2": 323.0, "r²SCAN+rVV10": 323.0, "optB88-vdW": 323.0, "RPBE": 323.0}, {"member": "Mo(CO)6", "note": "Perhaps lower in RPBE. In the model all sites are alike, and each fragment and top has the best place that was found, so on this face every site can act as the step's edge, and the terraces have no paths of their own. The precursor's carbon has no sink in the model's main runs, so any that stays shuts the face, and limits the growth by assumption. A lack of deposition by the precursor alone, or a window's upper end, is therefore no sign that it's stable. In the other limit, if its carbon can also become graphite with no barrier, which may be too easy, the precursor alone first goes on depositing at 100 °C in rev-vdW-DF2. Only bare C atoms and chains become graphite, so any other fragments can jam the face, and delay that by over 100 K. Near or below the simulated amounts of C*, DFT's layers rebuild the face or react, so their saturation is unsure, and a real face may go on reacting.", "rev-vdW-DF2": 348.0, "optB88-vdW": 348.0, "RPBE": 323.0}, {"member": "Mo(N(CH3)2)4", "note": "Perhaps lower in rev-vdW-DF2, r²SCAN+rVV10, optB88-vdW and RPBE. In the model all sites are alike, and each fragment and top has the best place that was found, so on this face every site can act as the step's edge, and the terraces have no paths of their own. The precursor's carbon has no sink in the model's main runs, so any that stays shuts the face, and limits the growth by assumption. A lack of deposition by the precursor alone, or a window's upper end, is therefore no sign that it's stable. In the other limit, if its carbon can also become graphite with no barrier, which may be too easy, the precursor alone first goes on depositing at 300 °C in rev-vdW-DF2. Only bare C atoms and chains become graphite, so any other fragments can jam the face, and delay that by over 100 K. Near or below the simulated amounts of C*, DFT's layers rebuild the face or react, so their saturation is unsure, and a real face may go on reacting.", "rev-vdW-DF2": 323.0, "r²SCAN+rVV10": 323.0, "optB88-vdW": 323.0, "RPBE": 323.0}, {"member": "Mo(PhEt)2", "note": "Perhaps lower in RPBE. In the model all sites are alike, and each fragment and top has the best place that was found, so on this face every site can act as the step's edge, and the terraces have no paths of their own. As the precursor lands, a ligand already lets go of much of its hold on the metal, so its binding includes that, and its first barriers aren't those of the whole molecule. Whether a search finds such a form is partly chance, and can make similar precursors' binding differ by over 2 eV. The precursor's carbon has no sink in the model's main runs, so any that stays shuts the face, and limits the growth by assumption. A lack of deposition by the precursor alone, or a window's upper end, is therefore no sign that it's stable. Only bare C atoms and chains become graphite, so any other fragments can jam the face, and delay that by over 100 K. Near or below the simulated amounts of C*, DFT's layers rebuild the face or react, so their saturation is unsure, and a real face may go on reacting.", "RPBE": 323.0}, {"member": "MoCp(CO)2(NO)", "note": "Perhaps lower in rev-vdW-DF2, r²SCAN+rVV10 and optB88-vdW. In the model all sites are alike, and each fragment and top has the best place that was found, so on this face every site can act as the step's edge, and the terraces have no paths of their own. The precursor's carbon has no sink in the model's main runs, so any that stays shuts the face, and limits the growth by assumption. A lack of deposition by the precursor alone, or a window's upper end, is therefore no sign that it's stable. In the other limit, if its carbon can also become graphite with no barrier, which may be too easy, the precursor alone first goes on depositing at 525 °C in rev-vdW-DF2. Only bare C atoms and chains become graphite, so any other fragments can jam the face, and delay that by over 100 K. Near or below the simulated amounts of C*, DFT's layers rebuild the face or react, so their saturation is unsure, and a real face may go on reacting.", "rev-vdW-DF2": 323.0, "r²SCAN+rVV10": 323.0, "optB88-vdW": 323.0}, {"member": "MoH2Cp2", "note": "Perhaps lower in rev-vdW-DF2, r²SCAN+rVV10, optB88-vdW and RPBE. In the model all sites are alike, and each fragment and top has the best place that was found, so on this face every site can act as the step's edge, and the terraces have no paths of their own. As the precursor lands, a ligand already lets go of much of its hold on the metal, so its binding includes that, and its first barriers aren't those of the whole molecule. Whether a search finds such a form is partly chance, and can make similar precursors' binding differ by over 2 eV. The precursor's carbon has no sink in the model's main runs, so any that stays shuts the face, and limits the growth by assumption. A lack of deposition by the precursor alone, or a window's upper end, is therefore no sign that it's stable. In the other limit, if its carbon can also become graphite with no barrier, which may be too easy, the precursor alone first goes on depositing at 150 °C in rev-vdW-DF2. Only bare C atoms and chains become graphite, so any other fragments can jam the face, and delay that by over 100 K.", "rev-vdW-DF2": 323.0, "r²SCAN+rVV10": 323.0, "optB88-vdW": 323.0, "RPBE": 323.0}, {"member": "MoO2(acac)2", "note": "Perhaps lower in rev-vdW-DF2, r²SCAN+rVV10, optB88-vdW and RPBE. In the model all sites are alike, and each fragment and top has the best place that was found, so on this face every site can act as the step's edge, and the terraces have no paths of their own. As the precursor lands, a ligand already lets go of much of its hold on the metal, so its binding includes that, and its first barriers aren't those of the whole molecule. Whether a search finds such a form is partly chance, and can make similar precursors' binding differ by over 2 eV. The precursor's carbon has no sink in the model's main runs, so any that stays shuts the face, and limits the growth by assumption. A lack of deposition by the precursor alone, or a window's upper end, is therefore no sign that it's stable. In the other limit, if its carbon can also become graphite with no barrier, which may be too easy, the precursor alone first goes on depositing at 500 °C in rev-vdW-DF2. Only bare C atoms and chains become graphite, so any other fragments can jam the face, and delay that by over 100 K. Near or below the simulated amounts of C*, DFT's layers rebuild the face or react, so their saturation is unsure, and a real face may go on reacting.", "rev-vdW-DF2": 323.0, "r²SCAN+rVV10": 323.0, "optB88-vdW": 323.0, "RPBE": 323.0}]}, {"quantity": "the lowest temperature at which the precursor by itself goes on depositing if its carbon can also become graphite with no barrier, in K", "methods_and_checks": ["Our own mean-field simulations of thermal ALD on one face of the film, every 25 °C from 50 to 650 °C, with rate constants from plane-wave DFT: rev-vdW-DF2's structures and vibrations, and each functional's single points. Doses are 10 Pa of the precursor for 2 s and 100 Pa of each co-reactant for 10 s. optB88-vdW is close kin to rev-vdW-DF2, and RPBE has no dispersion, which can give a molecule a false barrier to landing. The model has only the film's own surface and buries free carbon only where a quantity says so, so it can miss the decomposition that ends a real window. It assumes that by-products never return, so that an uphill cycle can run, that a dose of Si or B limits itself, and that just one layer of a compound film can react in a cycle, and mixes freely. It also assumes that H and a co-reactant's own species don't crowd the precursor's, though in DFT's layers they do. Many windows rest on that, so a note gives rev-vdW-DF2's value with shared crowding where it differs. Each cycle has its own list of steps, whose choice can change a carbon-bearing precursor's growth hundreds of times, and decide whether there is any. A full layer can jam, since a step's products need their whole size in it, which can give a false lack of growth. Growth can be very sensitive to those sizes: making one residue 7% smaller cut one cycle's a hundredfold, and giving fragments that differ only in H their own sizes, in place of one, moved some onsets by over 200 K, in several functionals alike. Growth counts as the film's where it's near its composition, the precursor doesn't go on depositing with its residues, and no one foreign solid stays favoured, with over one atom a nm² of its foreign elements on the face, through all the doses (in unlimited growth, the precursor's) of the last cycle, or of most of the last ones where they swing. One usually is after some dose, so a real film may be impure. Growth doesn't count as self-limited where a longer dose of the precursor, or of a co-reactant with Al or Zn, was found to raise the deposit steeply, to several layers. All four functionals put every checked deposition from a halide, a carbonyl or RuO4 too far uphill, by about half of its enthalpy's mean size, so a lack of growth, or etching, may be false even where they agree. This model missed our pass mark against published processes (70% of each outcome right, and temperatures within 50 K, better than guessing their median and 75% in order). So did an earlier version, whose cases guided its changes. It ran at its own doses, on flat faces, and is fitted to no case, but wasn't built blind to any. Growth counted, self-limited or not, at any temperature that the paper tried, unless one foreign solid stayed favoured. The figures are rev-vdW-DF2's. Its new cases are too few for a pass. Of 6 processes that grew the metal, it grew it in 3, but all of those are just old cases with one more dose. In 6 that grew an oxide or a nitride, it grew no metal, but nothing else either. For 7 precursors, its temperatures of decomposition were a mean 219 K from the published ones (42% of the absolute temperature; +162 K with its sign), or 120 K (23%; +40 K) if their carbon can become graphite, against 85 K for guessing their median. Many of the published ones are only upper bounds, and one is disputed. On the old cases, which are no test of the changes, it grew the metal in 19 of the 24 that did (RPBE in 4, and rev-vdW-DF2 in 2 if every adsorbate crowds every other), and wrongly in 3 of the 11 that didn't. It was off by 78 K (16%; +58 K) in 18 lowest reported temperatures of growth, against 47 K for guessing, and by 267 K (50%; +255 K) in 8 of decomposition, or 126 K (24%; +37 K) with graphite, against 86 K. Temperatures outside 50 to 650 °C count as those ends, and without graphite 9 of the 15 precursors didn't decompose below 650 °C. Most of the processes that grew the metal burn the ligands of Ru, Rh or Ir, and none confirms the model's growth from a chloride, or of a silicide or an aluminide. The model also missed our pass mark on published processes for Co, Cu, Ni, Pt, W and four nitrides, with no silicide or aluminide among them. They were listed beforehand, but the model was then changed after runs on closely related cycles, and a few weren't calculated. In rev-vdW-DF2 it grew the metal in 13 of 15 that did (7 if every adsorbate crowds every other, and 4 in RPBE), though two of those were only a Cu precursor's own decomposition. The count stayed at 13 until more of nitrogen's steps were added, which made it 14, but that came after these results had been seen, so the gain is no test. It grew the metal in just 2 of 12 more that had been set aside as poorer tests. It grew a conducting nitride in 2 of 10 that did, and only from 450 °C. Of 28 that gave an oxide, another nitride or nothing, it wrongly grew the conductor in 11 (4 with that crowding), and nothing in 14. With O₂ or O₃ as the only co-reactant, all 12 processes of Co, Cu, Ni and W really gave oxides, but it gave the metal in 7. It was off by a mean 122 K (23% of the absolute temperature; +89 K with its sign) in 11 lowest reported temperatures of growth, most of all on the nitrides, against 79 K for guessing their median. In 11 temperatures of decomposition, many only bounds and none on Cu or Ni, it was off by 264 K (51%; +264 K), or 135 K (26%; +84 K) with graphite, against 66 K. Those figures count as 650 °C the 2 that didn't grow below that, and the 7 that didn't decompose (1 with graphite)."], "members": [{"member": "Mo((CH3)3CN)2(N(CH3)2)2", "note": "No temperature can be given in RPBE. With shared crowding, 573 K. In the model all sites are alike, and each fragment and top has the best place that was found, so on this face every site can act as the step's edge, and the terraces have no paths of their own. The precursor's carbon has no sink in the model's main runs, so any that stays shuts the face, and limits the growth by assumption. A lack of deposition by the precursor alone, or a window's upper end, is therefore no sign that it's stable. In the other limit, if its carbon can also become graphite with no barrier, which may be too easy, the precursor alone first goes on depositing at 325 °C in rev-vdW-DF2. Only bare C atoms and chains become graphite, so any other fragments can jam the face, and delay that by over 100 K. Near or below the simulated amounts of C*, DFT's layers rebuild the face or react, so their saturation is unsure, and a real face may go on reacting.", "rev-vdW-DF2": 598.0, "r²SCAN+rVV10": 598.0, "optB88-vdW": 598.0}, {"member": "Mo(C6H6)2", "note": "In the model all sites are alike, and each fragment and top has the best place that was found, so on this face every site can act as the step's edge, and the terraces have no paths of their own. As the precursor lands, a ligand already lets go of much of its hold on the metal, so its binding includes that, and its first barriers aren't those of the whole molecule. Whether a search finds such a form is partly chance, and can make similar precursors' binding differ by over 2 eV. The precursor's carbon has no sink in the model's main runs, so any that stays shuts the face, and limits the growth by assumption. A lack of deposition by the precursor alone, or a window's upper end, is therefore no sign that it's stable. In the other limit, if its carbon can also become graphite with no barrier, which may be too easy, the precursor alone first goes on depositing at 150 °C in rev-vdW-DF2. Only bare C atoms and chains become graphite, so any other fragments can jam the face, and delay that by over 100 K. Near or below the simulated amounts of C*, DFT's layers rebuild the face or react, so their saturation is unsure, and a real face may go on reacting.", "r²SCAN+rVV10": 473.0}, {"member": "Mo(CH2CHCH2)Cp(CO)2", "note": "In the model all sites are alike, and each fragment and top has the best place that was found, so on this face every site can act as the step's edge, and the terraces have no paths of their own. As the precursor lands, a ligand already lets go of much of its hold on the metal, so its binding includes that, and its first barriers aren't those of the whole molecule. Whether a search finds such a form is partly chance, and can make similar precursors' binding differ by over 2 eV. The precursor's carbon has no sink in the model's main runs, so any that stays shuts the face, and limits the growth by assumption. A lack of deposition by the precursor alone, or a window's upper end, is therefore no sign that it's stable. In the other limit, if its carbon can also become graphite with no barrier, which may be too easy, the precursor alone first goes on depositing at 150 °C in rev-vdW-DF2. Only bare C atoms and chains become graphite, so any other fragments can jam the face, and delay that by over 100 K. Near or below the simulated amounts of C*, DFT's layers rebuild the face or react, so their saturation is unsure, and a real face may go on reacting."}, {"member": "Mo(CO)6", "note": "Perhaps lower in RPBE. In the model all sites are alike, and each fragment and top has the best place that was found, so on this face every site can act as the step's edge, and the terraces have no paths of their own. The precursor's carbon has no sink in the model's main runs, so any that stays shuts the face, and limits the growth by assumption. A lack of deposition by the precursor alone, or a window's upper end, is therefore no sign that it's stable. In the other limit, if its carbon can also become graphite with no barrier, which may be too easy, the precursor alone first goes on depositing at 100 °C in rev-vdW-DF2. Only bare C atoms and chains become graphite, so any other fragments can jam the face, and delay that by over 100 K. Near or below the simulated amounts of C*, DFT's layers rebuild the face or react, so their saturation is unsure, and a real face may go on reacting.", "RPBE": 323.0}, {"member": "Mo(N(CH3)2)4", "note": "No temperature can be given in RPBE. With shared crowding, 323 K. In the model all sites are alike, and each fragment and top has the best place that was found, so on this face every site can act as the step's edge, and the terraces have no paths of their own. The precursor's carbon has no sink in the model's main runs, so any that stays shuts the face, and limits the growth by assumption. A lack of deposition by the precursor alone, or a window's upper end, is therefore no sign that it's stable. In the other limit, if its carbon can also become graphite with no barrier, which may be too easy, the precursor alone first goes on depositing at 300 °C in rev-vdW-DF2. Only bare C atoms and chains become graphite, so any other fragments can jam the face, and delay that by over 100 K. Near or below the simulated amounts of C*, DFT's layers rebuild the face or react, so their saturation is unsure, and a real face may go on reacting.", "rev-vdW-DF2": 573.0, "r²SCAN+rVV10": 573.0, "optB88-vdW": 573.0}, {"member": "Mo(PhEt)2", "note": "Perhaps lower in RPBE. In the model all sites are alike, and each fragment and top has the best place that was found, so on this face every site can act as the step's edge, and the terraces have no paths of their own. As the precursor lands, a ligand already lets go of much of its hold on the metal, so its binding includes that, and its first barriers aren't those of the whole molecule. Whether a search finds such a form is partly chance, and can make similar precursors' binding differ by over 2 eV. The precursor's carbon has no sink in the model's main runs, so any that stays shuts the face, and limits the growth by assumption. A lack of deposition by the precursor alone, or a window's upper end, is therefore no sign that it's stable. Only bare C atoms and chains become graphite, so any other fragments can jam the face, and delay that by over 100 K. Near or below the simulated amounts of C*, DFT's layers rebuild the face or react, so their saturation is unsure, and a real face may go on reacting.", "RPBE": 323.0}, {"member": "MoCp(CO)2(NO)", "note": "In the model all sites are alike, and each fragment and top has the best place that was found, so on this face every site can act as the step's edge, and the terraces have no paths of their own. The precursor's carbon has no sink in the model's main runs, so any that stays shuts the face, and limits the growth by assumption. A lack of deposition by the precursor alone, or a window's upper end, is therefore no sign that it's stable. In the other limit, if its carbon can also become graphite with no barrier, which may be too easy, the precursor alone first goes on depositing at 525 °C in rev-vdW-DF2. Only bare C atoms and chains become graphite, so any other fragments can jam the face, and delay that by over 100 K. Near or below the simulated amounts of C*, DFT's layers rebuild the face or react, so their saturation is unsure, and a real face may go on reacting.", "rev-vdW-DF2": 798.0, "r²SCAN+rVV10": 873.0, "optB88-vdW": 798.0, "RPBE": 673.0}, {"member": "MoH2Cp2", "note": "In the model all sites are alike, and each fragment and top has the best place that was found, so on this face every site can act as the step's edge, and the terraces have no paths of their own. As the precursor lands, a ligand already lets go of much of its hold on the metal, so its binding includes that, and its first barriers aren't those of the whole molecule. Whether a search finds such a form is partly chance, and can make similar precursors' binding differ by over 2 eV. The precursor's carbon has no sink in the model's main runs, so any that stays shuts the face, and limits the growth by assumption. A lack of deposition by the precursor alone, or a window's upper end, is therefore no sign that it's stable. In the other limit, if its carbon can also become graphite with no barrier, which may be too easy, the precursor alone first goes on depositing at 150 °C in rev-vdW-DF2. Only bare C atoms and chains become graphite, so any other fragments can jam the face, and delay that by over 100 K.", "r²SCAN+rVV10": 473.0}, {"member": "MoO2(acac)2", "note": "In the model all sites are alike, and each fragment and top has the best place that was found, so on this face every site can act as the step's edge, and the terraces have no paths of their own. As the precursor lands, a ligand already lets go of much of its hold on the metal, so its binding includes that, and its first barriers aren't those of the whole molecule. Whether a search finds such a form is partly chance, and can make similar precursors' binding differ by over 2 eV. The precursor's carbon has no sink in the model's main runs, so any that stays shuts the face, and limits the growth by assumption. A lack of deposition by the precursor alone, or a window's upper end, is therefore no sign that it's stable. In the other limit, if its carbon can also become graphite with no barrier, which may be too easy, the precursor alone first goes on depositing at 500 °C in rev-vdW-DF2. Only bare C atoms and chains become graphite, so any other fragments can jam the face, and delay that by over 100 K. Near or below the simulated amounts of C*, DFT's layers rebuild the face or react, so their saturation is unsure, and a real face may go on reacting.", "rev-vdW-DF2": 773.0, "r²SCAN+rVV10": 823.0, "optB88-vdW": 773.0, "RPBE": 698.0}]}, {"quantity": "the width of the film's window of self-limited growth up to 400 °C, in K (25 for each temperature in it)", "methods_and_checks": ["Our own mean-field simulations of thermal ALD on one face of the film, every 25 °C from 50 to 650 °C, with rate constants from plane-wave DFT: rev-vdW-DF2's structures and vibrations, and each functional's single points. Doses are 10 Pa of the precursor for 2 s and 100 Pa of each co-reactant for 10 s. optB88-vdW is close kin to rev-vdW-DF2, and RPBE has no dispersion, which can give a molecule a false barrier to landing. The model has only the film's own surface and buries free carbon only where a quantity says so, so it can miss the decomposition that ends a real window. It assumes that by-products never return, so that an uphill cycle can run, that a dose of Si or B limits itself, and that just one layer of a compound film can react in a cycle, and mixes freely. It also assumes that H and a co-reactant's own species don't crowd the precursor's, though in DFT's layers they do. Many windows rest on that, so a note gives rev-vdW-DF2's value with shared crowding where it differs. Each cycle has its own list of steps, whose choice can change a carbon-bearing precursor's growth hundreds of times, and decide whether there is any. A full layer can jam, since a step's products need their whole size in it, which can give a false lack of growth. Growth can be very sensitive to those sizes: making one residue 7% smaller cut one cycle's a hundredfold, and giving fragments that differ only in H their own sizes, in place of one, moved some onsets by over 200 K, in several functionals alike. Growth counts as the film's where it's near its composition, the precursor doesn't go on depositing with its residues, and no one foreign solid stays favoured, with over one atom a nm² of its foreign elements on the face, through all the doses (in unlimited growth, the precursor's) of the last cycle, or of most of the last ones where they swing. One usually is after some dose, so a real film may be impure. Growth doesn't count as self-limited where a longer dose of the precursor, or of a co-reactant with Al or Zn, was found to raise the deposit steeply, to several layers. All four functionals put every checked deposition from a halide, a carbonyl or RuO4 too far uphill, by about half of its enthalpy's mean size, so a lack of growth, or etching, may be false even where they agree. This model missed our pass mark against published processes (70% of each outcome right, and temperatures within 50 K, better than guessing their median and 75% in order). So did an earlier version, whose cases guided its changes. It ran at its own doses, on flat faces, and is fitted to no case, but wasn't built blind to any. Growth counted, self-limited or not, at any temperature that the paper tried, unless one foreign solid stayed favoured. The figures are rev-vdW-DF2's. Its new cases are too few for a pass. Of 6 processes that grew the metal, it grew it in 3, but all of those are just old cases with one more dose. In 6 that grew an oxide or a nitride, it grew no metal, but nothing else either. For 7 precursors, its temperatures of decomposition were a mean 219 K from the published ones (42% of the absolute temperature; +162 K with its sign), or 120 K (23%; +40 K) if their carbon can become graphite, against 85 K for guessing their median. Many of the published ones are only upper bounds, and one is disputed. On the old cases, which are no test of the changes, it grew the metal in 19 of the 24 that did (RPBE in 4, and rev-vdW-DF2 in 2 if every adsorbate crowds every other), and wrongly in 3 of the 11 that didn't. It was off by 78 K (16%; +58 K) in 18 lowest reported temperatures of growth, against 47 K for guessing, and by 267 K (50%; +255 K) in 8 of decomposition, or 126 K (24%; +37 K) with graphite, against 86 K. Temperatures outside 50 to 650 °C count as those ends, and without graphite 9 of the 15 precursors didn't decompose below 650 °C. Most of the processes that grew the metal burn the ligands of Ru, Rh or Ir, and none confirms the model's growth from a chloride, or of a silicide or an aluminide. The model also missed our pass mark on published processes for Co, Cu, Ni, Pt, W and four nitrides, with no silicide or aluminide among them. They were listed beforehand, but the model was then changed after runs on closely related cycles, and a few weren't calculated. In rev-vdW-DF2 it grew the metal in 13 of 15 that did (7 if every adsorbate crowds every other, and 4 in RPBE), though two of those were only a Cu precursor's own decomposition. The count stayed at 13 until more of nitrogen's steps were added, which made it 14, but that came after these results had been seen, so the gain is no test. It grew the metal in just 2 of 12 more that had been set aside as poorer tests. It grew a conducting nitride in 2 of 10 that did, and only from 450 °C. Of 28 that gave an oxide, another nitride or nothing, it wrongly grew the conductor in 11 (4 with that crowding), and nothing in 14. With O₂ or O₃ as the only co-reactant, all 12 processes of Co, Cu, Ni and W really gave oxides, but it gave the metal in 7. It was off by a mean 122 K (23% of the absolute temperature; +89 K with its sign) in 11 lowest reported temperatures of growth, most of all on the nitrides, against 79 K for guessing their median. In 11 temperatures of decomposition, many only bounds and none on Cu or Ni, it was off by 264 K (51%; +264 K), or 135 K (26%; +84 K) with graphite, against 66 K. Those figures count as 650 °C the 2 that didn't grow below that, and the 7 that didn't decompose (1 with graphite)."], "members": [{"member": "Mo((CH3)3CN)2(N(CH3)2)2", "note": "In the model all sites are alike, and each fragment and top has the best place that was found, so on this face every site can act as the step's edge, and the terraces have no paths of their own. The precursor's carbon has no sink in the model's main runs, so any that stays shuts the face, and limits the growth by assumption. A lack of deposition by the precursor alone, or a window's upper end, is therefore no sign that it's stable. In the other limit, if its carbon can also become graphite with no barrier, which may be too easy, the precursor alone first goes on depositing at 325 °C in rev-vdW-DF2. Only bare C atoms and chains become graphite, so any other fragments can jam the face, and delay that by over 100 K. Near or below the simulated amounts of C*, DFT's layers rebuild the face or react, so their saturation is unsure, and a real face may go on reacting.", "rev-vdW-DF2": 0.0, "r²SCAN+rVV10": 0.0, "optB88-vdW": 0.0, "RPBE": 0.0}, {"member": "Mo(C6H6)2", "note": "In the model all sites are alike, and each fragment and top has the best place that was found, so on this face every site can act as the step's edge, and the terraces have no paths of their own. As the precursor lands, a ligand already lets go of much of its hold on the metal, so its binding includes that, and its first barriers aren't those of the whole molecule. Whether a search finds such a form is partly chance, and can make similar precursors' binding differ by over 2 eV. The precursor's carbon has no sink in the model's main runs, so any that stays shuts the face, and limits the growth by assumption. A lack of deposition by the precursor alone, or a window's upper end, is therefore no sign that it's stable. In the other limit, if its carbon can also become graphite with no barrier, which may be too easy, the precursor alone first goes on depositing at 150 °C in rev-vdW-DF2. Only bare C atoms and chains become graphite, so any other fragments can jam the face, and delay that by over 100 K. Near or below the simulated amounts of C*, DFT's layers rebuild the face or react, so their saturation is unsure, and a real face may go on reacting.", "rev-vdW-DF2": 0.0, "r²SCAN+rVV10": 0.0, "optB88-vdW": 0.0, "RPBE": 0.0}, {"member": "Mo(CH2CHCH2)Cp(CO)2", "note": "In the model all sites are alike, and each fragment and top has the best place that was found, so on this face every site can act as the step's edge, and the terraces have no paths of their own. As the precursor lands, a ligand already lets go of much of its hold on the metal, so its binding includes that, and its first barriers aren't those of the whole molecule. Whether a search finds such a form is partly chance, and can make similar precursors' binding differ by over 2 eV. The precursor's carbon has no sink in the model's main runs, so any that stays shuts the face, and limits the growth by assumption. A lack of deposition by the precursor alone, or a window's upper end, is therefore no sign that it's stable. In the other limit, if its carbon can also become graphite with no barrier, which may be too easy, the precursor alone first goes on depositing at 150 °C in rev-vdW-DF2. Only bare C atoms and chains become graphite, so any other fragments can jam the face, and delay that by over 100 K. Near or below the simulated amounts of C*, DFT's layers rebuild the face or react, so their saturation is unsure, and a real face may go on reacting.", "rev-vdW-DF2": 0.0, "r²SCAN+rVV10": 0.0, "optB88-vdW": 0.0, "RPBE": 0.0}, {"member": "Mo(CO)6", "note": "In the model all sites are alike, and each fragment and top has the best place that was found, so on this face every site can act as the step's edge, and the terraces have no paths of their own. The precursor's carbon has no sink in the model's main runs, so any that stays shuts the face, and limits the growth by assumption. A lack of deposition by the precursor alone, or a window's upper end, is therefore no sign that it's stable. In the other limit, if its carbon can also become graphite with no barrier, which may be too easy, the precursor alone first goes on depositing at 100 °C in rev-vdW-DF2. Only bare C atoms and chains become graphite, so any other fragments can jam the face, and delay that by over 100 K. Growth counts as self-limited at 200 °C in RPBE, though it's unlimited at a lower temperature. Only thresholds tell the two apart, so it may still rise in step with the dose. At 250 °C in r²SCAN+rVV10, where no growth is given, Mo starts to deposit within 200 more cycles, though perhaps not as the pure film. A functional was run so long at one temperature at most, so growth may start late at others too. Near or below the simulated amounts of C*, DFT's layers rebuild the face or react, so their saturation is unsure, and a real face may go on reacting.", "rev-vdW-DF2": 0.0, "r²SCAN+rVV10": 0.0, "optB88-vdW": 0.0, "RPBE": 0.0}, {"member": "Mo(N(CH3)2)4", "note": "In the model all sites are alike, and each fragment and top has the best place that was found, so on this face every site can act as the step's edge, and the terraces have no paths of their own. The precursor's carbon has no sink in the model's main runs, so any that stays shuts the face, and limits the growth by assumption. A lack of deposition by the precursor alone, or a window's upper end, is therefore no sign that it's stable. In the other limit, if its carbon can also become graphite with no barrier, which may be too easy, the precursor alone first goes on depositing at 300 °C in rev-vdW-DF2. Only bare C atoms and chains become graphite, so any other fragments can jam the face, and delay that by over 100 K. Near or below the simulated amounts of C*, DFT's layers rebuild the face or react, so their saturation is unsure, and a real face may go on reacting.", "rev-vdW-DF2": 0.0, "r²SCAN+rVV10": 0.0, "optB88-vdW": 0.0, "RPBE": 0.0}, {"member": "Mo(PhEt)2", "note": "In the model all sites are alike, and each fragment and top has the best place that was found, so on this face every site can act as the step's edge, and the terraces have no paths of their own. As the precursor lands, a ligand already lets go of much of its hold on the metal, so its binding includes that, and its first barriers aren't those of the whole molecule. Whether a search finds such a form is partly chance, and can make similar precursors' binding differ by over 2 eV. The precursor's carbon has no sink in the model's main runs, so any that stays shuts the face, and limits the growth by assumption. A lack of deposition by the precursor alone, or a window's upper end, is therefore no sign that it's stable. Only bare C atoms and chains become graphite, so any other fragments can jam the face, and delay that by over 100 K. Near or below the simulated amounts of C*, DFT's layers rebuild the face or react, so their saturation is unsure, and a real face may go on reacting.", "rev-vdW-DF2": 0.0, "r²SCAN+rVV10": 0.0, "optB88-vdW": 0.0, "RPBE": 0.0}, {"member": "MoCl4", "note": "In the model all sites are alike, and each fragment and top has the best place that was found, so on this face every site can act as the step's edge, and the terraces have no paths of their own. Up to 400 °C the film is etched as MoCl3 in only some functionals (325 to 400 °C in RPBE), so that may be their error. At 325 °C that gas's vapour pressure is about 1e-6 Pa in rev-vdW-DF2, 1e-6 Pa in r²SCAN+rVV10, 1e-7 Pa in optB88-vdW and 1e7 Pa in RPBE.", "rev-vdW-DF2": 0.0, "r²SCAN+rVV10": 0.0, "optB88-vdW": 0.0, "RPBE": 0.0}, {"member": "MoCl5", "note": "In the model all sites are alike, and each fragment and top has the best place that was found, so on this face every site can act as the step's edge, and the terraces have no paths of their own. Up to 400 °C the film is etched as MoCl4 in only some functionals (400 °C in optB88-vdW; 250 to 400 °C in RPBE), so that may be their error.", "rev-vdW-DF2": 0.0, "r²SCAN+rVV10": 0.0, "optB88-vdW": 0.0, "RPBE": 0.0}, {"member": "MoCp(CO)2(NO)", "note": "In the model all sites are alike, and each fragment and top has the best place that was found, so on this face every site can act as the step's edge, and the terraces have no paths of their own. The precursor's carbon has no sink in the model's main runs, so any that stays shuts the face, and limits the growth by assumption. A lack of deposition by the precursor alone, or a window's upper end, is therefore no sign that it's stable. In the other limit, if its carbon can also become graphite with no barrier, which may be too easy, the precursor alone first goes on depositing at 525 °C in rev-vdW-DF2. Only bare C atoms and chains become graphite, so any other fragments can jam the face, and delay that by over 100 K. Near or below the simulated amounts of C*, DFT's layers rebuild the face or react, so their saturation is unsure, and a real face may go on reacting.", "rev-vdW-DF2": 0.0, "r²SCAN+rVV10": 0.0, "optB88-vdW": 0.0, "RPBE": 0.0}, {"member": "MoF6", "note": "In the model all sites are alike, and each fragment and top has the best place that was found, so on this face every site can act as the step's edge, and the terraces have no paths of their own. Up to 400 °C the film is etched as MoF5 in only some functionals (250 to 375 °C in RPBE), so that may be their error. Up to 400 °C the film is etched as MoF4 in only some functionals (400 °C in RPBE), so that may be their error.", "rev-vdW-DF2": 0.0, "r²SCAN+rVV10": 0.0, "optB88-vdW": 0.0, "RPBE": 0.0}, {"member": "MoH2Cp2", "note": "In the model all sites are alike, and each fragment and top has the best place that was found, so on this face every site can act as the step's edge, and the terraces have no paths of their own. As the precursor lands, a ligand already lets go of much of its hold on the metal, so its binding includes that, and its first barriers aren't those of the whole molecule. Whether a search finds such a form is partly chance, and can make similar precursors' binding differ by over 2 eV. The precursor's carbon has no sink in the model's main runs, so any that stays shuts the face, and limits the growth by assumption. A lack of deposition by the precursor alone, or a window's upper end, is therefore no sign that it's stable. In the other limit, if its carbon can also become graphite with no barrier, which may be too easy, the precursor alone first goes on depositing at 150 °C in rev-vdW-DF2. Only bare C atoms and chains become graphite, so any other fragments can jam the face, and delay that by over 100 K.", "rev-vdW-DF2": 0.0, "r²SCAN+rVV10": 0.0, "optB88-vdW": 0.0, "RPBE": 0.0}, {"member": "MoO2(acac)2", "note": "In the model all sites are alike, and each fragment and top has the best place that was found, so on this face every site can act as the step's edge, and the terraces have no paths of their own. As the precursor lands, a ligand already lets go of much of its hold on the metal, so its binding includes that, and its first barriers aren't those of the whole molecule. Whether a search finds such a form is partly chance, and can make similar precursors' binding differ by over 2 eV. The precursor's carbon has no sink in the model's main runs, so any that stays shuts the face, and limits the growth by assumption. A lack of deposition by the precursor alone, or a window's upper end, is therefore no sign that it's stable. In the other limit, if its carbon can also become graphite with no barrier, which may be too easy, the precursor alone first goes on depositing at 500 °C in rev-vdW-DF2. Only bare C atoms and chains become graphite, so any other fragments can jam the face, and delay that by over 100 K. Near or below the simulated amounts of C*, DFT's layers rebuild the face or react, so their saturation is unsure, and a real face may go on reacting.", "rev-vdW-DF2": 0.0, "r²SCAN+rVV10": 0.0, "optB88-vdW": 0.0, "RPBE": 0.0}, {"member": "MoO2Br2", "note": "In the model all sites are alike, and each fragment and top has the best place that was found, so on this face every site can act as the step's edge, and the terraces have no paths of their own. Near or below the simulated amounts of O*, DFT's layers rebuild the face or react, so their saturation is unsure, and a real face may go on reacting.", "rev-vdW-DF2": 0.0, "r²SCAN+rVV10": 0.0, "optB88-vdW": 0.0, "RPBE": 0.0}, {"member": "MoO2Cl2", "note": "In the model all sites are alike, and each fragment and top has the best place that was found, so on this face every site can act as the step's edge, and the terraces have no paths of their own. Near or below the simulated amounts of O*, DFT's layers rebuild the face or react, so their saturation is unsure, and a real face may go on reacting.", "rev-vdW-DF2": 0.0, "r²SCAN+rVV10": 0.0, "optB88-vdW": 0.0, "RPBE": 0.0}, {"member": "MoO2I2", "note": "In the model all sites are alike, and each fragment and top has the best place that was found, so on this face every site can act as the step's edge, and the terraces have no paths of their own. MoO3 leaves as fast as its vapour pressure in the model allows at 650 °C in rev-vdW-DF2. That rate is an upper bound, and the pressure can be several powers of ten off, so any etching, onset or end of growth there is unsure. In rev-vdW-DF2 MoO2I2's dose is over 10,000 times its vapour pressure at 50 to 75 °C, so it would probably just condense there. The model doesn't let it, so any growth there may be false. Near or below the simulated amounts of O*, DFT's layers rebuild the face or react, so their saturation is unsure, and a real face may go on reacting.", "rev-vdW-DF2": 0.0, "r²SCAN+rVV10": 0.0, "optB88-vdW": 0.0, "RPBE": 0.0}, {"member": "MoOCl4", "note": "In the model all sites are alike, and each fragment and top has the best place that was found, so on this face every site can act as the step's edge, and the terraces have no paths of their own. Up to 400 °C the film is etched as MoOCl3 in only some functionals (225 to 400 °C in RPBE), so that may be their error. Up to 400 °C the film is etched as MoO2Cl2 in only some functionals (200 °C in RPBE), so that may be their error. Near or below the simulated amounts of O*, DFT's layers rebuild the face or react, so their saturation is unsure, and a real face may go on reacting.", "rev-vdW-DF2": 0.0, "r²SCAN+rVV10": 0.0, "optB88-vdW": 0.0, "RPBE": 0.0}], "agreement": {"margin": 25.0, "all methods but RPBE": {"on_each_member's_sign": {"agree": 0, "disagree": 0, "too_close_to_tell": 16}, "on_each_pair's_order": {"agree": 0, "disagree": 0, "too_close_to_tell": 120}}, "all methods": {"on_each_member's_sign": {"agree": 0, "disagree": 0, "too_close_to_tell": 16}, "on_each_pair's_order": {"agree": 0, "disagree": 0, "too_close_to_tell": 120}}, "r²SCAN+rVV10 against rev-vdW-DF2": {"on_each_member's_sign": {"agree": 0, "disagree": 0, "too_close_to_tell": 16}, "on_each_pair's_order": {"agree": 0, "disagree": 0, "too_close_to_tell": 120}, "mean_difference": 0.0, "mean_absolute_difference_as_percent_of_the_mean_size": null, "mean_absolute_difference_in_changes_between_members_as_percent_of_their_mean_size": null}, "optB88-vdW against rev-vdW-DF2": {"on_each_member's_sign": {"agree": 0, "disagree": 0, "too_close_to_tell": 16}, "on_each_pair's_order": {"agree": 0, "disagree": 0, "too_close_to_tell": 120}, "mean_difference": 0.0, "mean_absolute_difference_as_percent_of_the_mean_size": null, "mean_absolute_difference_in_changes_between_members_as_percent_of_their_mean_size": null}, "RPBE against rev-vdW-DF2": {"on_each_member's_sign": {"agree": 0, "disagree": 0, "too_close_to_tell": 16}, "on_each_pair's_order": {"agree": 0, "disagree": 0, "too_close_to_tell": 120}, "mean_difference": 0.0, "mean_absolute_difference_as_percent_of_the_mean_size": null, "mean_absolute_difference_in_changes_between_members_as_percent_of_their_mean_size": null}}}]}